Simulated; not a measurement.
{"property": "segregation of a dopant, solute or vacancy to a planar fault", "host": "W", "host_structure": "bcc", "fault": "coherent twin boundary on (1 1 2)", "guest": "Nb on a site of W", "series": ["Guests on sites of W at the coherent twin boundary on (1 1 2) in bcc W"], "definition": "A segregation energy is that of the cell with the guest at a site, less that with it at the reference, 9.1 Å from the fault's middle. A negative one means that the fault binds the guest. The crystal is mirrored across the boundary.", "method": "r²SCAN, with plane waves and PAW, in a fixed periodic cell of 168 sites, in which the faults lie 18 Å apart and the guest 9.0 Å from its images. The learned potential PET-MAD, which knows no charge, relaxed 15 starts, with the guest or its neighbours pushed off each site. r²SCAN relaxed every atom, from each ideal site, keeping each start's symmetry, with each grain's centre held sideways, and also the joint centre of the two twin planes. The plane waves faded out smoothly about a cutoff of 330 eV, with Gaussian smearing of 0.2 eV, and energies are taken to zero width. It was relaxed on 4×4×1 k-points, and its energy is on 7×7×2. The DFT code's search for lower electronic states ran on each final structure, on the coarser mesh, and included magnetic ones. PBEsol and RPBE repeated the main sites as single points on r²SCAN's structures, at 330 and 330 eV. The structures were scaled by 0.995 for PBEsol and 1.009 for RPBE, which brings the pure host to that functional's own volume. There is no spin–orbit coupling, and no vibration or temperature. Neighbours are listed out to 3.35 Å, or to 1.22 times the nearest one's distance if that is more.", "known_errors": "These segregation energies haven't been checked against measurements. Wider or longer cells, or denser k-meshes, moved the energies of ten substitutional solutes in nonmagnetic elemental metals by 0.005 eV (5%) on average, and at most by 0.02. Larger cells weren't tried in compounds. A search with three times the starts and no symmetry changed one of 13 cases drawn at random, none of them an interstitial, by over 0.01 eV. That was Ni in TiN, by 0.06, which can leave its site in several directions. A metal's expansion is an estimate, corrected by the finer mesh's stress and a guessed stiffness, and can differ by 0.05 Å from its relaxed structure's.", "segregation_energy_on_the_site_nearest_the_fault's_middle_eV": {"r2SCAN": 0.005, "PBEsol": 0.037, "RPBE": 0.023}, "agreement": "A method is within 0.01 of zero, so the sign is unsure. They span 0.032, or 148% of their mean size.", "sites": [{"height_ang": 0.0, "segregation_energy_eV": {"r2SCAN": 0.005, "PBEsol": 0.037, "RPBE": 0.023}, "r2SCAN": {"without_the_guest": {"neighbours_ang": "2 W at 2.744, 6 W at 2.787, 4 W at 3.190, 2 W at 3.215", "bader_charge_e": 0.02}, "neighbours_ang": "1 W at 2.764, 1 W at 2.777, 2 W at 2.803, 4 W at 2.810, 4 W at 3.191, 2 W at 3.224", "move_off_the_site_ang": 0.0, "bader_charge_e": 0.87, "segregation_on_the_coarser_mesh_eV": 0.005}}, {"height_ang": -1.37, "segregation_energy_eV": {"r2SCAN": 0.049, "PBEsol": 0.074, "RPBE": 0.066}, "r2SCAN": {"without_the_guest": {"neighbours_ang": "1 W at 2.721, 2 W at 2.729, 3 W at 2.743, 2 W at 2.788, 1 W at 3.154, 2 W at 3.161, 2 W at 3.190", "bader_charge_e": -0.02}, "neighbours_ang": "2 W at 2.751, 1 W at 2.756, 2 W at 2.763, 1 W at 2.777, 2 W at 2.808, 1 W at 3.170, 4 W at 3.184", "move_off_the_site_ang": 0.03, "bader_charge_e": 0.8, "segregation_on_the_coarser_mesh_eV": 0.048}}, {"height_ang": -2.63, "segregation_energy_eV": {"r2SCAN": 0.05}, "r2SCAN": {"without_the_guest": {"neighbours_ang": "2 W at 2.729, 3 W at 2.743, 2 W at 2.752, 1 W at 2.785, 4 W at 3.163, 1 W at 3.172, 1 W at 3.215", "bader_charge_e": 0.0}, "neighbours_ang": "2 W at 2.746, 3 W at 2.759, 2 W at 2.768, 1 W at 2.804, 4 W at 3.171, 1 W at 3.184, 1 W at 3.219", "move_off_the_site_ang": 0.0, "bader_charge_e": 0.83, "segregation_on_the_coarser_mesh_eV": 0.048}}, {"height_ang": -7.81, "segregation_energy_eV": {"r2SCAN": 0.008}, "r2SCAN": {"without_the_guest": {"neighbours_ang": "7 W at 2.745, 1 W at 2.749, 6 W at 3.170", "bader_charge_e": 0.0}, "neighbours_ang": "6 W at 2.760, 2 W at 2.766, 6 W at 3.178", "move_off_the_site_ang": 0.0, "bader_charge_e": 0.85, "segregation_on_the_coarser_mesh_eV": 0.008}}, {"height_ang": -9.11, "role": "the reference", "stands_at_eV": 0.0, "r2SCAN": {"without_the_guest": {"neighbours_ang": "8 W at 2.745, 6 W at 3.169", "bader_charge_e": 0.0}, "neighbours_ang": "6 W at 2.760, 2 W at 2.765, 6 W at 3.178", "move_off_the_site_ang": 0.0, "bader_charge_e": 0.85}}], "relaxation_volume_at_the_reference_from_the_cell's_pressure_r2SCAN_ang3": 1.7, "clean_fault_r2SCAN": {"energy_mJ_per_m2": 827, "expansion_along_the_normal_ang": 0.09, "volume_for_each_site_ang3": 16.0}, "perfect_crystal_r2SCAN": {"space_group": "Im-3m (229)", "unstrained_cell_to_which_the_indices_refer": {"a_ang": 3.169, "b_ang": 3.169, "c_ang": 3.169, "alpha": 90.0, "beta": 90.0, "gamma": 90.0}, "bulk_modulus_at_fixed_shape_and_sites_GPa": 319}, "structures_r2SCAN": {"about": "The atoms are those nearest the guest, in Å from it, with z along the fault's normal.", "cell_ang": [[0.0, -8.963, 0.0], [8.233, 4.482, 0.0], [0.0, 0.0, 36.425]], "at_a_height_of_0.0_ang": ["Nb 0.000 0.000 0.000", "W -2.764 0.000 0.000", "W 2.777 0.000 0.000", "W -0.902 0.000 -2.654", "W -0.902 0.000 2.654", "W 0.948 -2.256 -1.380", "W 0.948 -2.256 1.380", "W 0.948 2.256 -1.380", "W 0.948 2.256 1.380", "W -1.808 2.242 -1.375", "W -1.808 2.242 1.375", "W -1.808 -2.242 -1.375", "W -1.808 -2.242 1.375", "W 1.848 0.000 -2.641", "W 1.848 0.000 2.641", "W 0.006 4.482 0.000", "W -3.645 0.000 -2.641", "W -3.645 0.000 2.641", "W 3.686 -2.240 -1.374", "W 3.686 -2.240 1.374", "W 3.686 2.240 -1.374", "W 3.686 2.240 1.374", "W 0.030 -2.243 -3.941", "W 0.030 -2.243 3.941", "W 0.030 2.243 -3.941", "W 0.030 2.243 3.941"], "at_the_reference": ["Nb 0.000 0.000 0.000", "W 2.759 0.000 -0.001", "W -2.759 0.000 0.001", "W -0.918 2.254 1.303", "W 0.918 2.254 -1.303", "W -0.918 -2.254 1.303", "W 0.918 -2.254 -1.303", "W -0.924 0.000 -2.606", "W 0.924 0.000 2.606", "W -1.828 0.000 2.598", "W 1.828 0.000 -2.598", "W -1.836 2.245 -1.299", "W 1.836 2.245 1.299", "W -1.836 -2.245 -1.299", "W 1.836 -2.245 1.299", "W -3.657 -2.241 1.299", "W 3.657 2.241 -1.299", "W -3.657 2.241 1.299", "W 3.657 -2.241 -1.299", "W 0.000 -4.482 0.000", "W 3.667 0.000 2.594", "W -3.667 0.000 -2.594", "W 0.008 2.243 3.892", "W -0.008 2.243 -3.892", "W 0.008 -2.243 3.892", "W -0.008 -2.243 -3.892"]}, "run_times": ["r²SCAN relaxation of the perfect crystal, in the DFT code (1 atoms): 11 s on 8 vCPUs (AMD EPYC).", "a search of a boundary's structures on the learned potential PET-MAD (28 atoms): 39 s on 16 vCPUs (Intel Xeon).", "r²SCAN relaxation of a fault, with single points of it and of the perfect crystal, in the DFT code (28 atoms): 978 s on 16 vCPUs (AMD EPYC).", "a search of a guest's sites and forms on the learned potential PET-MAD (168 atoms): 51 s on 16 vCPUs (AMD EPYC).", "r²SCAN runs of the wide cell without a guest, in the DFT code, 2 runs (168 atoms): 179 to 742 s each on 16 vCPUs (AMD EPYC, Intel Xeon).", "r²SCAN relaxation and single point of a guest at one site, in the DFT code, 5 runs (168 atoms): 1,300 to 2,649 s each on 32 vCPUs (AMD EPYC, AMD EPYC 9755, Intel Xeon).", "PBEsol search for the perfect crystal's volume, in the DFT code (1 atoms): 5 s on 8 vCPUs (AMD EPYC).", "PBEsol single points on r²SCAN's structures, in the DFT code, 3 runs (168 atoms): 994 to 1,438 s each on 16 vCPUs (AMD EPYC, Intel Xeon 6975P-C).", "RPBE search for the perfect crystal's volume, in the DFT code (1 atoms): 5 s on 8 vCPUs (AMD EPYC).", "RPBE single points on r²SCAN's structures, in the DFT code, 3 runs (168 atoms): 1,287 to 1,880 s each on 16 vCPUs (Intel Xeon 6975P-C)."]}